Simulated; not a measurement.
{"material": "P6₄22 TaSi₂(10-10) on F-43m InSb(110)", "family": "metals on semiconductors and insulators", "design": {"substrate": "InSb", "film": "TaSi2", "fit": 1}, "method": "One abrupt interface between two stoichiometric slabs in vacuum, at 0 K, with the film strained to the substrate. Indices are on the axes of each space group's standard setting. Each crystal was relaxed beforehand in r²SCAN+rVV10 in VASP. The learned potential PET-MAD ranked its faces and endings, and with D3 chose the arrangement, and but for magnetic metals and some other magnets set the film's thinning and inner displacements and each slab's far face, which DFT holds as they are. r²SCAN+rVV10 in our DFT code (PAW, 480 eV, dipole correction) relaxed up to 6 Å on each side of the interface, and the same atoms of each slab alone, for up to three pairs of endings. The values are those of the pair with the highest work of separation less the cost of its two cuts, which is the potential's. Band edges are those of the unstrained bulk crystals in HSE06, plus any spin–orbit shift, lined up by the atoms' potentials in each slab's middle, and followed to the interface along any field there. The spin–orbit shifts of InSb are HSE06's own, on that build. They're how far the whole zone's edges move, against the mean potential, when the coupling is turned on.", "check_against_measurements": {"summary": "The barriers were compared with published measurements on 249 pairs, whatever face was measured and with a pair's two barriers related by its measured gap, and were 0.45 eV off for electrons and 0.53 for holes (root mean square), with the largest misses on wide gaps. Their differences between two substrates under one metal beat predicting none, though for electrons only narrowly without the gaps of over 5 eV, but those between two metals on one substrate didn't: they were 0.44 eV off against 0.38, though 70% of those measured at 0.2 eV or more had the right sign. The works were compared with those of 62 pairs, mostly from liquid drops on ceramics or glass and then raised by 28% (the median by which the solid metals' calculated surface energies exceed their liquids' measured surface tensions), and were 0.76 J/m² too high on average, most of all on nitrides, SiC and diamond, and their differences were worse than predicting none (1.04 against 0.54 J/m²). The dipole is unchecked. Where two metals' barriers were calculated to differ by 0.65 eV or more, the measured difference was typically a third of that, so a ranking of metals is the calculation's, and may not hold in real contacts. The 25 electron barriers that were calculated at 0.6 eV or less, with 1.5 eV or more for holes, were 0.5 eV too low on average. About a fifth of the library was added after this comparison: most of its magnets, ordered alloys and semimetals, every crystal of over 24 atoms, and those with Pr, Nd or a noble gas. Eleven electron barriers with those metals, seven of them Cr's, were then 0.77 eV off, or 0.43 without Cr on BN, which was 2.2 eV too low. Three more were stopped unfinished.", "properties": {"electron barrier": {"bar": "missed, with an error in a change of substrate of 0.63 eV, against a bar of 0.40 and 1.31 for predicting no change", "least_change_taken_as_resolved": "0.65 eV"}, "hole barrier": {"bar": "missed, with an error in a change of substrate of 0.80 eV, against a bar of 0.40 and 1.71 for predicting no change", "least_change_taken_as_resolved": "0.8 eV"}}, "failed": {"a barrier's change between two metals on one substrate": "an error of 0.44 eV, against a bar of 0.40 and 0.38 for predicting no change", "work of separation": "an error in a change of 1.04 J/m², against a bar of 0.45 and 0.54 for predicting no change"}}, "known_limit": "Against measurements of liquid metals on crystals with a gap, this method's works of separation did worse than predicting no change. They are those of ideal, clean faces, and can be many times the measured ones, above all on diamond, SiC and nitrides. Our DFT code often warns that a k-mesh, which is shifted off Γ, lacks the crystal's symmetry. For 107 bulk crystals with that warning, the HSE06 gaps were within 0.1 eV of VASP's. Its effect on the slabs is untested.", "warnings": ["Nothing tests how far the two crystals would react in time, or whether this interface could be grown. Other faces, endings or oxygen contents can give very different values."], "caution": "Some of these results are doubtful; see the notes after them.", "substrate": {"formula": "InSb", "space_group": "F-43m", "lattice_lengths_A": [6.528, 6.528, 6.528], "face": "(110)", "cells_in_the_ending": 1, "outer_planes_before_relaxing": "InSb, InSb at 2.3 Å", "on_the_relaxed_bare_face": "each element's outermost atom lies at a depth of 0.0 Å for Sb and 0.8 Å for In", "hse06_gap_eV": 0.06, "r2scan_rvv10_gap_without_spin_orbit_coupling_eV": 0.09, "spin_orbit_coupling_included": true, "bare_ionisation_energy_eV": 4.56, "bare_electron_affinity_eV": 4.5}, "film": {"formula": "TaSi2", "space_group": "P6_422", "lattice_lengths_A": [4.767, 4.767, 6.553], "face": "(10-10)", "cells_in_the_ending": 1, "outer_planes_before_relaxing": "Ta, Si₂ at 0.7 Å, Si at 1.3 Å, Ta₂ at 2.1 Å", "on_the_relaxed_bare_face": "each element's outermost atom lies at a depth of 0.0 Å for Ta and 0.3 Å for Si", "note": "The lattice lengths are the unstrained crystal's, and the bare levels the strained film's.", "bare_work_function_eV": 3.81}, "fit": "1 cell of TaSi₂(10-10) on 1 of InSb(110), with [1-210] along [1-10], in 30.1 Å² and 47 atoms; the film is strained by −0.4% and −3.2% in the plane and +0.8% along its normal", "values": {"electron_barrier_eV": -0.24, "hole_barrier_eV": 0.3, "work_of_separation_J_per_m2": 1.7, "shortest_distance_across_A": 2.77, "interface_dipole_eV": -0.46}, "standard_errors": {"electron_barrier_eV": 0.24, "hole_barrier_eV": 0.24, "interface_dipole_eV": 0.24}, "definitions": {"electron_barrier_eV": "The substrate's conduction edge less the Fermi level.", "hole_barrier_eV": "The Fermi level less the substrate's valence edge.", "work_of_separation_J_per_m2": "The energy to part the interface into two relaxed slabs, with the film still strained.", "shortest_distance_across_A": "The shortest distance between an atom of the substrate and one of the film.", "interface_dipole_eV": "How far joining raises the film's levels against the substrate's, from where a common vacuum level puts them.", "standard_errors": "Rough allowances for tied endings, a field in a slab, charge in r²SCAN's bands or a semimetal's gap on the k-mesh. They aren't statistical, and leave out the method's own error."}, "search": ["the learned potential PET-MAD, with D3's dispersion, relaxed 32 placings of 2 pairs of endings, and has a work of separation of 1.65 J/m² for this one", "InSb ends, before relaxing and in one cell of its face, in InSb, InSb at 2.3 Å", "TaSi₂ ends, before relaxing and in one cell of its face, in Ta, Si₂ at 0.7 Å, Si at 1.3 Å, Ta₂ at 2.1 Å", "TaSi₂ is chiral, and the search may have laid it in either hand"], "other_endings": ["in the same DFT with TaSi₂ ending in Si₂, Si at 0.7 Å, Ta₂ at 1.4 Å, Si at 2.2 Å, which ranks 0.26 J/m² behind: electron barrier 0.07 eV, hole barrier −0.01 eV, dipole −0.02 eV and work of separation 1.44 J/m², with a bare work function of 4.55 eV for TaSi₂ and Si–In nearest across (its joined cell's furthest atom, of Si, moved 0.31 Å; less sure, for charge in r²SCAN's own bands and a negative barrier)"], "bonding": "shortest distance across 2.77 Å (Si–In, the film's atom first); contacts within 1.17 times their covalent radii and 0.7 Å of both atoms' shortest: Si–In 6.6 per nm² at 2.77–2.79 Å, Ta–Sb 6.6 per nm² at 2.94–2.96 Å, Ta–In 3.3 per nm² at 3.09 Å", "structure": {"cell_A": [[4.616, 0.0, 0.0], [0.0, 6.528, 0.0], [0.0, 0.0, 48.0]], "symbols": "In Sb In Sb In Sb In Sb In Sb In Sb In Sb In Sb In Sb In Sb Si Si Si Ta Ta Si Si Si Ta Si Si Si Ta Ta Si Si Si Ta Si Si Si Ta Ta Si Si Si Ta", "substrate_atoms": 20, "positions_from_the_learned_potential_A": [[2.3, 3.73, 7.58], [0.0, 5.1, 6.76], [0.01, 6.47, 9.26], [2.31, 1.58, 9.36], [2.31, 3.26, 11.63], [0.0, 4.9, 11.63], [0.0, 0.0, 13.94], [2.31, 1.63, 13.94], [2.31, 3.26, 16.25], [0.0, 4.9, 16.25], [0.0, 0.0, 18.55], [2.31, 1.63, 18.55], [2.31, 3.26, 20.86], [0.0, 4.9, 20.86], [0.0, 0.0, 23.17], [2.31, 1.63, 23.17], [2.3, 3.19, 25.51], [4.61, 4.8, 25.41], [4.59, 6.27, 27.74], [2.37, 1.86, 27.99], [3.4, 6.16, 41.24], [1.44, 3.55, 41.23], [0.11, 1.59, 40.75], [1.2, 5.92, 40.01], [3.64, 3.8, 40.01], [2.42, 1.59, 39.4], [1.35, 3.78, 38.59], [3.49, 5.94, 38.59], [0.11, 1.6, 37.95], [1.31, 5.96, 37.3], [3.54, 3.76, 37.31], [2.42, 1.6, 36.67], [3.58, 5.93, 35.91], [1.27, 3.79, 35.91], [0.11, 1.6, 35.17], [3.62, 3.77, 34.5], [1.23, 5.95, 34.5], [2.42, 1.6, 33.87], [3.63, 5.96, 33.21], [1.22, 3.77, 33.18], [0.11, 1.61, 32.55], [1.3, 5.95, 31.83], [3.54, 3.79, 31.81], [2.39, 1.63, 31.01], [1.18, 3.8, 30.4], [3.68, 5.96, 30.47], [0.08, 1.64, 29.79]], "relaxed_positions_A": [[2.3, 3.73, 7.58], [0.0, 5.1, 6.76], [0.01, 6.47, 9.26], [2.31, 1.58, 9.36], [2.31, 3.26, 11.63], [0.0, 4.9, 11.63], [0.0, 0.0, 13.94], [2.31, 1.63, 13.94], [2.31, 3.26, 16.25], [0.0, 4.9, 16.25], [0.0, 0.0, 18.55], [2.31, 1.63, 18.55], [2.31, 3.26, 20.86], [0.0, 4.9, 20.86], [0.0, 0.0, 23.17], [2.31, 1.63, 23.17], [2.19, 3.18, 25.52], [4.51, 4.83, 25.48], [5.23, 5.75, 28.05], [2.35, 1.6, 27.88], [3.37, 6.34, 41.21], [1.42, 3.72, 41.2], [0.08, 1.76, 40.72], [1.17, 6.09, 39.99], [3.62, 3.97, 39.99], [2.4, 1.77, 39.37], [1.32, 3.95, 38.56], [3.47, 6.12, 38.56], [0.08, 1.77, 37.92], [1.28, 6.14, 37.28], [3.51, 3.93, 37.28], [2.39, 1.77, 36.65], [3.55, 6.11, 35.88], [1.24, 3.96, 35.88], [0.08, 1.77, 35.12], [3.59, 3.95, 34.43], [1.2, 6.11, 34.44], [2.39, 1.77, 33.79], [3.62, 6.14, 33.13], [1.17, 3.93, 33.11], [0.08, 1.77, 32.46], [1.28, 6.13, 31.77], [3.51, 3.96, 31.73], [2.36, 1.8, 30.86], [1.08, 4.03, 30.18], [3.67, 6.1, 30.34], [0.05, 1.77, 29.71]], "largest_force_eV_per_A": 0.044}, "notes_on_the_results": {"warnings": ["Spin–orbit coupling may close or invert InSb's gap, so its edges may be out by a few tenths of an eV.", "The Fermi level has reached r²SCAN's own conduction band, whose carriers hold it back, so the barriers are less sure. The edges are read just behind the relaxed atoms.", "A negative barrier's size isn't reliable, since the edges were corrected after the charge had settled, and the k-mesh misses the band's extremum. It means that there is little or no barrier, and that the other is about the gap.", "The comparison with measurements had no search of the whole zone, and took every spin–orbit shift from r²SCAN, so it doesn't test how the edges of InSb are found here."]}, "run_times": ["structure search with the learned potential PET-MAD and D3 (47 atoms): 100 s on 16 vCPUs (Intel Xeon).", "r²SCAN+rVV10 potentials and edges of a bulk crystal in our DFT code (2 atoms): 5 s on 16 vCPUs (AMD EPYC).", "HSE06 band edges of a bulk crystal in our DFT code (2 atoms): 6 s on 16 vCPUs (AMD EPYC).", "r²SCAN+rVV10 relaxation of a slab in our DFT code, 5 runs (20 to 47 atoms): 28 to 174 s each on 16 vCPUs (AMD EPYC, Intel Xeon).", "r²SCAN+rVV10 single point of a slab in our DFT code, 5 runs (20 to 47 atoms): 24 to 106 s each on 16 vCPUs (AMD EPYC, Intel Xeon).", "HSE06 band edges of InSb, at listed points and over the zone, in our DFT code (2 atoms): 8 s on 16 vCPUs (AMD EPYC).", "HSE06 band edges of InSb over the zone, without and with spin–orbit coupling, each started from r²SCAN, in our DFT code (2 atoms): 74 s on 16 vCPUs (Intel Xeon)."]}